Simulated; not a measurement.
{"property": "cleavage with guests", "host": "GaN", "host_structure": "wurtzite", "plane": "(1 0 -1 0)", "guest": "Te on N sites", "coverage": "1.51 per nm², which is 1 in 4 of the plane's own cells", "series": ["The cleavage of wurtzite GaN on (1 0 -1 0), with guests on N sites, 1 in 4 cells", "The cleavage of wurtzite GaN on (1 0 -1 0), with Te on N sites"], "definition": "The guests lie in an ordered sheet at the cut. The work of separation is the energy to part the crystal at a cut, per unit area, and so is the sum of the two new faces' energies. The rigid one moves the two sides apart with no atom relaxed, and the traction is its slope with the opening. The relaxed work's change for each guest is the guest's energy on the new face less that in the crystal, which is the segregation energy in Rice and Wang's theory of embrittlement. A negative one weakens the crystal. The number of guests is fixed, as in a fast fracture, and every cell is neutral. The relaxed work takes them from their lowest form in the crystal to their lowest on a face, and the rigid one parts the crystal as it has relaxed around them. The rigid values are those of one cut. The cut one layer further along, or one that leaves the guests on the other half, can be weaker. Other defects of the same atoms in the crystal, such as an interstitial guest beside a vacancy, weren't searched, and may be lower. The z axis is the plane's normal, so a slab's upper face is (1 0 -1 0).", "method": "r²SCAN in VASP 6.6.1 (a patched build), on 64 sites that are 11.0 Å thick, in a cell of 8.22 × 8.22 Å at 78°, with about 12.5 Å of vacuum once they're apart. The learned potential PET-MAD ranked the plane's cuts, of which r²SCAN's lowest was taken, and searched the clean faces for a reconstruction in this cell. It then relaxed the guest from the faces' outermost N sites, and from each sort of N site in the crystal, in 54 relaxations. r²SCAN relaxed the lowest forms, and every value and structure here is DFT's. In the crystal the plane's lattice and the cell's lean were held, and its height relaxed on the coarser mesh, so the traction at no opening isn't quite zero. Moments were tried with the guest in the crystal and on a face. Proposed forms in which a layer peels off were left out, since in a metastable crystal they begin another phase. So were clean faces on which the search's heat or hard shakes had put an atom on another element's site, or sunk one metal below another, which takes diffusion. The slab's middle, with 16 of its atoms, was held as in the crystal. The rest was relaxed on 8 k-points, and the energy is on 15 k-points, with Gaussian smearing of 0.1 eV and, where its faces differ, a dipole correction. A relaxation had that only if the slab has a gap and its two vacuum levels differ by over 1 eV. The closed cell has the same points in the plane, and its cut was opened by lengthening its third vector, with fewer points along that as it opens. All values are from plane waves to 600 eV and the PAW datasets Ga_h, N_GW_new and Te (but Te_GW in HSE06). Stresses were corrected for the basis's Pulay stress. Moments, parallel on each face, were tried on the atoms that lose bonds, in the rigid cut and in any low slab with a gap under 0.6 eV. A magnetic state is given if it's over 4 meV lower, so where moments are just setting in, a traction can be too high by a few per cent of the peak. PBEsol and r²SCAN+rVV10 repeated the key energies, and the traction at r²SCAN's peak, as single points on its structures, strained to their own lattices, but for r²SCAN+rVV10, which is on r²SCAN's. HSE06 repeated the relaxed work on the unstrained structures and 4 k-points, with r²SCAN's change to the finer mesh added. The other functionals had the starting moments of r²SCAN's magnetic states, and tried no others. Bader's charges are from critic2. Neighbours are listed out to 2.38 Å, or to 1.22 times the nearest one's distance if that is more, and gaps are those on the k-mesh. There is no spin–orbit coupling, zero-point motion or temperature.", "known_errors": "Values of this sort haven't been checked against measurements. In a few tests, a finer k-mesh, a thicker slab or single points in a second code, our DFT code, moved a guest's change in the relaxed work by about 0.01 eV, or under 1% of its cell's work. A harder search of 9 random cases moved none by over 0.01 eV. Those forms are included, but a face, or a guest on a site, may have a lower one too. The changes in the rigid work and the traction depend far more on the guest's form, and on how it lies to the cut: with N in AlN, two equally low forms give the first as 0.0 and −1.0 eV. ", "change_in_the_relaxed_work_eV_per_guest": {"r2SCAN": -6.03, "PBEsol": -5.27, "r2SCAN+rVV10": -5.99, "HSE06": -6.08}, "agreement_on_that_change": "The methods agree on the sign. They span 0.81 eV, or 14% of their mean size.", "change_in_the_relaxed_work_percent": {"r2SCAN": -39.3, "PBEsol": -36.0, "r2SCAN+rVV10": -35.1, "HSE06": -41.1}, "change_in_the_rigid_work_eV_per_guest": {"r2SCAN": -4.14, "PBEsol": -3.76, "r2SCAN+rVV10": -4.14}, "change_in_the_peak_traction_percent": {"r2SCAN": -17.2, "PBEsol": -16.2, "r2SCAN+rVV10": -16.5}, "agreement_on_the_traction's_change": "The methods agree on the sign. They span 1 percentage points, or 6% of their mean size.", "relaxed_work_of_separation_J_per_m2": {"with_guests": {"r2SCAN": 2.25, "PBEsol": 2.27, "r2SCAN+rVV10": 2.68, "HSE06": 2.11}, "clean": {"r2SCAN": 3.71, "PBEsol": 3.55, "r2SCAN+rVV10": 4.13, "HSE06": 3.58}}, "peak_traction_GPa": {"with_guests": {"r2SCAN": 31.0, "PBEsol": 30.2, "r2SCAN+rVV10": 32.2}, "clean": {"r2SCAN": 37.4, "PBEsol": 36.0, "r2SCAN+rVV10": 38.6}}, "cut": {"bonds_broken_in_the_cell": "8 Ga–N of 1.95 Å", "outermost_atoms": "4 Ga + 4 N on both faces", "gap_between_its_atomic_planes_ang": 1.84}, "perfect_crystal_r2SCAN": {"space_group": "P6_3mc (186)", "conventional_cell_to_which_the_indices_refer": {"a_ang": 3.187, "c_ang": 5.192, "gamma": 120.0}, "gap_eV": 2.31, "atoms": [{"element": "Ga", "neighbours_ang": "4 N at 1.950", "bader_charge_e": 1.63}, {"element": "N", "neighbours_ang": "4 Ga at 1.950", "bader_charge_e": -1.63}]}, "guest_in_the_crystal_r2SCAN": {"distance_from_the_cut's_middle_ang": 0.93, "neighbours_ang": "3 Ga at 2.445, 1 Ga at 2.453", "bader_charge_e": -0.66, "expansion_along_the_normal_ang": 0.24, "gap_eV": 0.0, "starts_on_the_coarser_mesh": [{"start": "one of the search's", "ended": "as the one given"}, {"start": "a shake of the best", "energy_eV": 0.0}], "structure": {"cell_ang": [[6.375, -5.192, 0.0], [6.375, 5.192, 0.0], [0.0, 0.0, 11.277]], "atoms_ang": ["Ga 0.000 -0.172 1.404", "N 0.000 -2.060 1.001", "Ga 1.635 -2.629 1.916", "N 1.621 -4.563 1.910", "Ga 1.625 -0.006 3.835", "N 1.601 -1.963 3.761", "Ga 3.193 -2.600 4.695", "N 3.152 -4.553 4.702", "Ga 3.236 -0.010 6.513", "N 3.194 -1.961 6.548", "Ga 4.775 -2.585 7.510", "N 4.723 -4.556 7.441", "Ga 4.808 0.103 9.354", "N 4.737 -1.853 9.348", "Ga 6.375 -2.077 10.351", "Ga 3.186 -0.020 0.950", "N 3.197 -1.978 0.930", "Ga 4.790 -2.588 1.905", "N 4.731 -4.560 1.992", "Ga 4.789 -0.012 3.757", "N 4.785 -1.967 3.761", "Ga 6.375 -2.603 4.708", "N 6.375 -4.563 4.726", "Ga 6.375 -0.013 6.541", "N 6.375 -1.975 6.570", "Ga 7.975 -2.585 7.510", "N 8.027 -4.556 7.441", "Ga 7.941 0.103 9.354", "N 8.012 -1.853 9.348", "Ga 9.522 -2.615 10.349", "N 9.626 -4.559 10.358", "Ga 6.375 0.089 1.006", "N 6.375 -1.857 1.002", "Ga 7.959 -2.588 1.905", "N 8.018 -4.560 1.992", "Ga 7.960 -0.012 3.757", "N 7.964 -1.967 3.761", "Ga 9.557 -2.600 4.695", "N 9.598 -4.553 4.702", "Ga 9.513 -0.010 6.513", "N 9.555 -1.961 6.548", "Ga 11.153 -2.616 7.456", "N 11.173 -4.554 7.483", "Ga 10.796 -0.164 9.167", "N 11.107 -2.056 9.343", "Ga 12.750 -2.558 10.340", "N 12.750 -4.542 10.365", "Ga 9.564 -0.020 0.950", "N 9.553 -1.978 0.930", "Ga 11.114 -2.629 1.916", "N 11.129 -4.563 1.910", "Ga 11.125 -0.006 3.835", "N 11.149 -1.963 3.761", "Ga 12.750 -2.599 4.687", "N 12.750 -4.560 4.693", "Ga 12.750 -0.003 6.577", "N 12.750 -1.957 6.552", "Ga 14.346 -2.616 7.456", "N 14.326 -4.554 7.483", "Ga 14.703 -0.164 9.167", "N 14.392 -2.056 9.343", "Ga 15.977 -2.615 10.349", "N 15.873 -4.559 10.358", "Te 6.375 -4.527 10.375"]}}, "guest_on_a_face_r2SCAN": {"face": "upper", "height_over_the_host's_outermost_atom_ang": 0.89, "neighbours_ang": "2 Ga at 2.645, 1 Ga at 2.746", "bader_charge_e": -0.56, "moment_muB": 0.06, "slab_gap_eV": 0.4, "ionisation_energy_of_the_highest_filled_level_which_may_be_a_surface_state_eV": {"upper_face": 4.57, "lower_face": 4.4}, "moment_muB_per_cell": 1.0, "starts_on_the_coarser_mesh": [{"start": "one of the search's", "energy_eV": 0.2, "face": "upper", "height_over_the_host's_outermost_atom_ang": 0.92, "neighbours_ang": "2 Ga at 2.653, 1 Ga at 2.726"}, {"start": "a trial of moments", "ended": "as the one given"}, {"start": "a shake of the best", "energy_eV": 0.0}], "structure": {"cell_ang": [[6.375, -5.192, 0.0], [6.375, 5.192, 0.0], [0.0, 0.0, 21.7]], "atoms_ang": ["Ga 0.000 -0.168 6.520", "N 0.000 -1.965 6.282", "Ga 1.594 -2.586 7.079", "N 1.594 -4.537 7.156", "Ga 1.595 -0.028 9.053", "N 1.594 -1.971 9.021", "Ga 3.187 -2.597 9.930", "N 3.187 -4.552 9.930", "Ga 3.187 -0.001 11.771", "N 3.187 -1.956 11.771", "Ga 4.802 -2.595 12.687", "N 4.800 -4.555 12.718", "Ga 4.805 0.053 14.583", "N 4.807 -1.918 14.552", "Ga 6.375 -2.288 15.685", "Ga 3.188 -0.168 6.523", "N 3.187 -1.964 6.282", "Ga 4.782 -2.585 7.077", "N 4.782 -4.537 7.153", "Ga 4.784 -0.029 9.058", "N 4.782 -1.973 9.020", "Ga 6.375 -2.597 9.930", "N 6.375 -4.552 9.930", "Ga 6.375 -0.001 11.771", "N 6.375 -1.956 11.771", "Ga 7.947 -2.595 12.687", "N 7.950 -4.555 12.718", "Ga 7.945 0.053 14.583", "N 7.943 -1.918 14.552", "Ga 9.538 -2.730 15.166", "N 9.612 -4.524 15.407", "Ga 6.375 -0.167 6.524", "N 6.375 -1.963 6.281", "Ga 7.968 -2.585 7.077", "N 7.968 -4.537 7.153", "Ga 7.966 -0.029 9.058", "N 7.968 -1.973 9.020", "Ga 9.562 -2.597 9.930", "N 9.562 -4.552 9.930", "Ga 9.562 -0.001 11.771", "N 9.562 -1.956 11.771", "Ga 11.158 -2.624 12.638", "N 11.156 -4.564 12.656", "Ga 11.039 -0.023 14.585", "N 11.137 -1.950 14.499", "Ga 12.750 -2.662 15.301", "N 12.750 -4.502 15.394", "Ga 9.562 -0.168 6.523", "N 9.562 -1.964 6.282", "Ga 11.156 -2.586 7.079", "N 11.155 -4.537 7.156", "Ga 11.155 -0.028 9.053", "N 11.156 -1.971 9.021", "Ga 12.750 -2.597 9.930", "N 12.750 -4.552 9.930", "Ga 12.750 -0.001 11.771", "N 12.750 -1.956 11.771", "Ga 14.341 -2.624 12.638", "N 14.343 -4.564 12.656", "Ga 14.460 -0.023 14.585", "N 14.362 -1.950 14.499", "Ga 15.961 -2.730 15.166", "N 15.887 -4.524 15.407", "Te 6.375 -4.886 16.576"]}}, "clean_slab_r2SCAN": {"slab_gap_eV": 1.92, "ionisation_energy_of_the_highest_filled_level_which_may_be_a_surface_state_eV": 5.81, "largest_move_from_the_crystal's_sites_ang": 0.32}, "rigid_opening_with_guests_r2SCAN": {"columns": ["opening_ang", "energy_J_per_m2", "traction_GPa", "gap_eV"], "rows": ["0 | 0.0 | 0.16 | 0.0", "0.25 | 0.42 | 27.2 | 0.0", "0.45 | 1.021 | 31.0 | 0.0", "0.65 | 1.621 | 28.3 | 0.0", "0.9 | 2.257 | 22.2 | 0.0", "1.4 | 3.059 | 11.1 | 0.0", "2.2 | 3.554 | 3.31 | 0.0", "apart | 3.776 | – | 0.0"]}, "rigid_opening_clean_r2SCAN": {"columns": ["opening_ang", "energy_J_per_m2", "traction_GPa", "gap_eV"], "rows": ["0 | 0.0 | 0.19 | 2.31", "0.25 | 0.491 | 32.5 | 2.12", "0.45 | 1.204 | 37.4 | 1.92", "0.65 | 1.931 | 35.0 | 1.71", "0.9 | 2.73 | 28.5 | 1.45", "1.4 | 3.792 | 15.0 | 1.02", "2.2 | 4.479 | 4.8 | 0.72", "apart | 4.778 | – | 0.74"]}, "run_times": ["r²SCAN relaxation of the crystal, in VASP (4 atoms): 266 s on 16 vCPUs (AMD EPYC).", "a search of cuts and their faces on the learned potential PET-MAD (16 atoms): 116 s on 16 vCPUs (AMD EPYC).", "r²SCAN relaxation of a slab, in VASP (16 atoms): 957 s on 16 vCPUs (AMD EPYC).", "r²SCAN relaxation of a slab, from a shake, in VASP (16 atoms): 682 s on 16 vCPUs (AMD EPYC).", "a search of faces in a wider cell on the learned potential PET-MAD (64 atoms): 796 s on 16 vCPUs (AMD EPYC).", "r²SCAN relaxation of a slab, in VASP, 4 runs (64 atoms): 1,325 to 5,850 s each on 32 vCPUs (AMD EPYC, Intel Xeon).", "r²SCAN relaxation of a slab, from a shake, in VASP, 2 runs (64 atoms): 5,684 to 7,299 s each on 32 vCPUs (AMD EPYC).", "a search of a guest's sites on the learned potential PET-MAD (64 atoms): 324 s on 16 vCPUs (AMD EPYC).", "r²SCAN single point of the closed cell, in VASP, 5 runs (64 atoms): 371 to 4,255 s each on 32 vCPUs (AMD EPYC, Intel Xeon).", "r²SCAN single point of a slab, in VASP, 6 runs (64 atoms): 1,349 to 8,840 s each on 32 vCPUs (AMD EPYC, Intel Xeon).", "r²SCAN single point of a partly opened cut, in VASP, 12 runs (64 atoms): 931 to 4,691 s each on 32 vCPUs (AMD EPYC, Intel Xeon).", "PBEsol relaxation of the crystal, in VASP (4 atoms): 34 s on 16 vCPUs (AMD EPYC).", "PBEsol single point of the closed cell, in VASP, 2 runs (64 atoms): 622 to 658 s each on 32 vCPUs (AMD EPYC).", "PBEsol single point of a slab, in VASP, 5 runs (64 atoms): 1,044 to 3,256 s each on 32 vCPUs (AMD EPYC).", "PBEsol single point of a partly opened cut, in VASP, 2 runs (64 atoms): 614 to 858 s each on 32 vCPUs (AMD EPYC).", "r²SCAN+rVV10 single point of the closed cell, in VASP, 2 runs (64 atoms): 1,183 to 3,031 s each on 32 vCPUs (AMD EPYC).", "r²SCAN+rVV10 single point of a slab, in VASP, 4 runs (64 atoms): 1,398 to 4,897 s each on 32 vCPUs (AMD EPYC).", "r²SCAN+rVV10 single point of a partly opened cut, in VASP, 2 runs (64 atoms): 1,674 to 5,789 s each on 32 vCPUs (AMD EPYC, Intel Xeon).", "HSE06 single point of the closed cell, in VASP, 2 runs (64 atoms): 3,722 to 3,775 s each on 32 vCPUs (AMD EPYC, Intel Xeon).", "HSE06 single point of a slab, in VASP, 2 runs (64 atoms): 10,898 to 13,696 s each on 32 vCPUs (AMD EPYC, Intel Xeon).", "r²SCAN relaxation of the crystal with its guest, in VASP, 2 runs (64 atoms): 1,888 to 3,691 s each on 32 vCPUs (AMD EPYC, Intel Xeon).", "r²SCAN trial of moments, in VASP (64 atoms): 1,941 s on 32 vCPUs (AMD EPYC).", "r²SCAN relaxation of the crystal with its guest, from a shake, in VASP (64 atoms): 6,187 s on 32 vCPUs (AMD EPYC)."]}